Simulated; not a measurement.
{"material": "Fm-3m ErSb(100) on Pm-3m RbGeI₃(110)", "family": "metals on semiconductors and insulators", "design": {"substrate": "RbGeI3", "film": "ErSb", "fit": 1}, "method": "One abrupt interface between two stoichiometric slabs in vacuum, at 0 K, with the film strained to the substrate. Indices are on the axes of each space group's standard setting. Each crystal was relaxed beforehand in r²SCAN+rVV10 in VASP. The learned potential PET-MAD ranked its faces and endings, and with D3 chose the arrangement, and but for magnetic metals and some other magnets set the film's thinning and inner displacements and each slab's far face, which DFT holds as they are. r²SCAN+rVV10 in our DFT code (PAW, 480 eV, dipole correction) relaxed up to 6 Å on each side of the interface, and the same atoms of each slab alone, for up to three pairs of endings. The values are those of the pair with the highest work of separation less the cost of its two cuts, which is the potential's less what the bare slabs gain in DFT. Band edges are those of the unstrained bulk crystals in HSE06, plus any spin–orbit shift from r²SCAN in VASP, lined up by the atoms' potentials in each slab's middle, and followed to the interface along any field there.", "check_against_measurements": {"summary": "The barriers were compared with published measurements on 249 pairs, whatever face was measured and with a pair's two barriers related by its measured gap, and were 0.45 eV off for electrons and 0.53 for holes (root mean square), with the largest misses on wide gaps. Their differences between two substrates under one metal beat predicting none, though for electrons only narrowly without the gaps of over 5 eV, but those between two metals on one substrate didn't: they were 0.44 eV off against 0.38, though 70% of those measured at 0.2 eV or more had the right sign. The works were compared with those of 62 pairs, mostly from liquid drops on ceramics or glass and then raised by 28% (the median by which the solid metals' calculated surface energies exceed their liquids' measured surface tensions), and were 0.76 J/m² too high on average, most of all on nitrides, SiC and diamond, and their differences were worse than predicting none (1.04 against 0.54 J/m²). The dipole is unchecked. Where two metals' barriers were calculated to differ by 0.65 eV or more, the measured difference was typically a third of that, so a ranking of metals is the calculation's, and may not hold in real contacts. The 25 electron barriers that were calculated at 0.6 eV or less, with 1.5 eV or more for holes, were 0.5 eV too low on average. About a fifth of the library was added after this comparison: most of its magnets, ordered alloys and semimetals, every crystal of over 24 atoms, and those with Pr, Nd or a noble gas. Eleven electron barriers with those metals, seven of them Cr's, were then 0.77 eV off, or 0.43 without Cr on BN, which was 2.2 eV too low. Three more were stopped unfinished.", "properties": {"electron barrier": {"bar": "missed, with an error in a change of substrate of 0.63 eV, against a bar of 0.40 and 1.31 for predicting no change", "least_change_taken_as_resolved": "0.65 eV"}, "hole barrier": {"bar": "missed, with an error in a change of substrate of 0.80 eV, against a bar of 0.40 and 1.71 for predicting no change", "least_change_taken_as_resolved": "0.8 eV"}}, "failed": {"a barrier's change between two metals on one substrate": "an error of 0.44 eV, against a bar of 0.40 and 0.38 for predicting no change", "work of separation": "an error in a change of 1.04 J/m², against a bar of 0.45 and 0.54 for predicting no change"}}, "known_limit": "Against measurements of liquid metals on crystals with a gap, this method's works of separation did worse than predicting no change. They are those of ideal, clean faces, and can be many times the measured ones, above all on diamond, SiC and nitrides. Where our DFT code holds a lanthanide's 4f shell in the core, it uses pslibrary's PAW files with an added f projector. That projector was set by agreement with VASP, so a repeat in VASP isn't wholly independent.", "warnings": ["The 4f electrons of Er are held in the core, as for a trivalent atom, by pslibrary's PAW files with an added f projector that was set by agreement with VASP.", "Nothing tests how far the two crystals would react in time, or whether this interface could be grown. Other faces, endings or oxygen contents can give very different values."], "caution": "Some of these results are doubtful; see the notes after them.", "substrate": {"formula": "RbGeI3", "space_group": "Pm-3m", "lattice_lengths_A": [5.826, 5.826, 5.826], "face": "(110)", "cells_in_the_ending": 1, "outer_planes_before_relaxing": "I, RbGeI at 2.1 Å (the cut goes through a plane of I₂, and leaves it partly filled, with I)", "on_the_relaxed_bare_face": "each element's outermost atom lies at a depth of 0.0 Å for I, 1.4 Å for Ge and 2.1 Å for Rb", "hse06_gap_eV": 0.36, "r2scan_rvv10_gap_without_spin_orbit_coupling_eV": 0.33, "spin_orbit_coupling_included": true, "bare_ionisation_energy_eV": 4.81, "bare_electron_affinity_eV": 4.46}, "film": {"formula": "ErSb", "space_group": "Fm-3m", "lattice_lengths_A": [6.12, 6.12, 6.12], "face": "(100)", "cells_in_the_ending": 1, "outer_planes_before_relaxing": "ErSb, ErSb at 3.1 Å", "on_the_relaxed_bare_face": "each element's outermost atom lies at a depth of 0.0 Å for Sb and 0.3 Å for Er", "note": "The lattice lengths are the unstrained crystal's, and the bare levels the strained film's.", "bare_work_function_eV": 4.12}, "fit": "8 cells of ErSb(100) on 3 of RbGeI₃(110), with [011] along [1-10], in 144.0 Å² and 154 atoms; the film is strained by +1.0% and −4.8% in the plane and +0.5% along its normal", "values": {"electron_barrier_eV": -0.01, "hole_barrier_eV": 0.37, "work_of_separation_J_per_m2": 0.39, "shortest_distance_across_A": 2.76, "interface_dipole_eV": -0.33}, "standard_errors": {"electron_barrier_eV": 0.2, "hole_barrier_eV": 0.2, "interface_dipole_eV": 0.2}, "definitions": {"electron_barrier_eV": "The substrate's conduction edge less the Fermi level.", "hole_barrier_eV": "The Fermi level less the substrate's valence edge.", "work_of_separation_J_per_m2": "The energy to part the interface into two relaxed slabs, with the film still strained.", "shortest_distance_across_A": "The shortest distance between an atom of the substrate and one of the film.", "interface_dipole_eV": "How far joining raises the film's levels against the substrate's, from where a common vacuum level puts them.", "standard_errors": "Rough allowances for tied endings, a field in a slab, charge in r²SCAN's bands or a semimetal's gap on the k-mesh. They aren't statistical, and leave out the method's own error."}, "search": ["the learned potential PET-MAD, with D3's dispersion, relaxed 32 placings, and has a work of separation of 0.41 J/m² for this one", "RbGeI₃ ends, before relaxing and in one cell of its face, in I, RbGeI at 2.1 Å (the cut goes through a plane of I₂, and leaves it partly filled, with I)", "ErSb ends, before relaxing and in one cell of its face, in ErSb, ErSb at 3.1 Å", "the potential has no spin, and was given Y in place of Er"], "other_endings": [], "bonding": "shortest distance across 2.76 Å (Sb–Ge, the film's atom first); contacts within 1.17 times their covalent radii and 0.7 Å of both atoms' shortest: Sb–Ge 1.4 per nm² at 2.76–2.88 Å, Er–I 3.5 per nm² at 2.98–3.18 Å, Er–Ge 0.7 per nm² at 3.13 Å", "structure": {"cell_A": [[0.0, 8.239, 0.0], [-17.478, 0.0, 0.0], [0.0, 0.0, 50.4]], "symbols": "I Rb Ge I I I Rb Ge I I I Rb Ge I I I Rb Ge I I I Rb Ge I I I Rb Ge I I I Rb Ge I I I Rb Ge I I I Rb Ge I I I Rb Ge I I I Rb Ge I I I Rb Ge I I I Rb Ge I I I Rb Ge I I I Rb Ge I I I Rb Ge I I I Rb Ge I I I Rb Ge I I Er Sb Er Sb Er Sb Er Sb Er Sb Er Sb Er Sb Er Sb Er Sb Er Sb Er Sb Er Sb Er Sb Er Sb Er Sb Er Sb Er Sb Er Sb Er Sb Er Sb Er Sb Er Sb Er Sb Er Sb Er Sb Er Sb Er Sb Er Sb Er Sb Er Sb Er Sb Er Sb", "substrate_atoms": 90, "positions_from_the_learned_potential_A": [[-8.72, 2.89, 7.11], [-11.64, 4.06, 9.19], [-8.69, 0.57, 8.52], [-11.68, 0.08, 8.56], [-8.74, 5.96, 10.67], [-8.73, 1.71, 11.05], [-11.65, 0.0, 12.89], [-8.74, 4.12, 12.89], [-11.65, 4.12, 12.89], [-8.74, 2.06, 14.95], [-8.74, 6.18, 14.95], [-11.65, 4.12, 17.01], [-8.74, 0.0, 17.01], [-11.65, 0.0, 17.01], [-8.74, 6.18, 19.07], [-8.74, 2.06, 19.07], [-11.65, 0.0, 21.13], [-8.74, 4.12, 21.13], [-11.65, 4.12, 21.13], [-8.74, 2.06, 23.19], [-8.74, 6.18, 23.19], [-11.65, 4.12, 25.25], [-8.74, 0.0, 25.25], [-11.65, 0.0, 25.25], [-8.49, 6.18, 27.38], [-8.74, 2.21, 27.18], [-11.84, 1.02, 28.67], [-7.82, 5.6, 30.94], [-9.69, 3.64, 30.81], [-9.64, 7.92, 30.86], [-2.89, 2.89, 7.11], [-5.82, 4.06, 9.19], [-2.86, 0.57, 8.52], [-5.86, 0.08, 8.56], [-2.92, 5.96, 10.67], [-2.91, 1.71, 11.05], [-5.83, 0.0, 12.89], [-2.91, 4.12, 12.89], [-5.83, 4.12, 12.89], [-2.91, 2.06, 14.95], [-2.91, 6.18, 14.95], [-5.83, 4.12, 17.01], [-2.91, 0.0, 17.01], [-5.83, 0.0, 17.01], [-2.91, 6.18, 19.07], [-2.91, 2.06, 19.07], [-5.83, 0.0, 21.13], [-2.91, 4.12, 21.13], [-5.83, 4.12, 21.13], [-2.91, 2.06, 23.19], [-2.91, 6.18, 23.19], [-5.83, 4.12, 25.25], [-2.91, 0.0, 25.25], [-5.83, 0.0, 25.25], [-3.52, 6.1, 27.64], [-3.0, 2.13, 27.32], [-6.1, 0.4, 28.87], [-2.29, 5.3, 29.95], [-5.54, 3.64, 30.72], [-2.14, 7.94, 30.82], [-14.54, 2.89, 7.11], [-17.47, 4.06, 9.19], [-14.52, 0.57, 8.52], [-0.03, 0.08, 8.56], [-14.57, 5.96, 10.67], [-14.56, 1.71, 11.05], [0.0, 0.0, 12.89], [-14.56, 4.12, 12.89], [0.0, 4.12, 12.89], [-14.56, 2.06, 14.95], [-14.56, 6.18, 14.95], [0.0, 4.12, 17.01], [-14.56, 0.0, 17.01], [0.0, 0.0, 17.01], [-14.56, 6.18, 19.07], [-14.56, 2.06, 19.07], [0.0, 0.0, 21.13], [-14.56, 4.12, 21.13], [0.0, 4.12, 21.13], [-14.56, 2.06, 23.19], [-14.56, 6.18, 23.19], [0.0, 4.12, 25.25], [-14.56, 0.0, 25.25], [0.0, 0.0, 25.25], [-12.48, 5.4, 28.92], [-14.57, 2.43, 27.04], [-17.32, 1.16, 28.73], [-13.83, 5.35, 31.28], [-17.23, 4.99, 29.0], [-14.63, 7.93, 30.84], [-3.48, 5.86, 42.99], [-5.67, 3.8, 43.29], [-5.66, 3.8, 40.08], [-3.48, 5.86, 39.99], [-3.48, 5.86, 36.91], [-5.67, 3.8, 36.97], [-5.61, 3.77, 33.8], [-3.48, 5.85, 33.8], [-16.59, 5.86, 42.99], [-1.3, 3.8, 43.29], [-1.29, 3.8, 40.08], [-16.59, 5.86, 39.99], [-16.58, 5.88, 36.87], [-1.28, 3.81, 37.04], [-1.29, 3.83, 34.04], [-16.59, 5.86, 33.71], [-12.22, 5.86, 42.99], [-14.41, 3.8, 43.29], [-14.4, 3.8, 40.08], [-12.22, 5.86, 39.99], [-12.24, 5.87, 36.86], [-14.41, 3.81, 37.0], [-14.44, 3.81, 33.97], [-12.21, 5.88, 33.58], [-7.85, 5.86, 42.99], [-10.04, 3.8, 43.29], [-10.03, 3.8, 40.08], [-7.85, 5.86, 39.99], [-7.85, 5.85, 36.92], [-10.05, 3.82, 36.95], [-9.99, 3.78, 33.83], [-7.79, 5.88, 33.74], [-3.48, 1.74, 42.99], [-5.67, 7.92, 43.29], [-5.66, 7.92, 40.08], [-3.48, 1.74, 39.99], [-3.47, 1.75, 36.92], [-5.67, 7.92, 37.06], [-5.59, 7.95, 34.09], [-3.44, 1.75, 33.82], [-16.59, 1.74, 42.99], [-1.3, 7.92, 43.29], [-1.29, 7.92, 40.08], [-16.59, 1.74, 39.99], [-16.6, 1.74, 36.86], [-1.29, 7.92, 36.98], [-1.3, 7.91, 33.87], [-16.62, 1.78, 33.7], [-12.22, 1.74, 42.99], [-14.41, 7.92, 43.29], [-14.4, 7.92, 40.08], [-12.22, 1.74, 39.99], [-12.21, 1.75, 36.85], [-14.4, 7.93, 36.99], [-14.43, 7.98, 33.93], [-12.23, 1.78, 33.71], [-7.85, 1.74, 42.99], [-10.04, 7.92, 43.29], [-10.03, 7.92, 40.08], [-7.85, 1.74, 39.99], [-7.86, 1.75, 36.9], [-10.04, 7.9, 36.95], [-10.01, 7.98, 33.83], [-7.78, 1.73, 33.82]], "relaxed_positions_A": [[-8.72, 2.89, 7.11], [-11.64, 4.06, 9.19], [-8.69, 0.57, 8.52], [-11.68, 0.08, 8.56], [-8.74, 5.96, 10.67], [-8.73, 1.71, 11.05], [-11.65, 0.0, 12.89], [-8.74, 4.12, 12.89], [-11.65, 4.12, 12.89], [-8.74, 2.06, 14.95], [-8.74, 6.18, 14.95], [-11.65, 4.12, 17.01], [-8.74, 0.0, 17.01], [-11.65, 0.0, 17.01], [-8.74, 6.18, 19.07], [-8.74, 2.06, 19.07], [-11.65, 0.0, 21.13], [-8.74, 4.12, 21.13], [-11.65, 4.12, 21.13], [-8.74, 2.06, 23.19], [-8.74, 6.18, 23.19], [-11.65, 4.12, 25.25], [-8.74, 0.0, 25.25], [-11.65, 0.0, 25.25], [-8.59, 6.21, 27.29], [-8.73, 2.19, 27.17], [-11.83, 1.12, 28.76], [-7.76, 5.61, 31.0], [-9.64, 3.67, 30.82], [-9.63, 7.88, 30.85], [-2.89, 2.89, 7.11], [-5.82, 4.06, 9.19], [-2.86, 0.57, 8.52], [-5.86, 0.08, 8.56], [-2.92, 5.96, 10.67], [-2.91, 1.71, 11.05], [-5.83, 0.0, 12.89], [-2.91, 4.12, 12.89], [-5.83, 4.12, 12.89], [-2.91, 2.06, 14.95], [-2.91, 6.18, 14.95], [-5.83, 4.12, 17.01], [-2.91, 0.0, 17.01], [-5.83, 0.0, 17.01], [-2.91, 6.18, 19.07], [-2.91, 2.06, 19.07], [-5.83, 0.0, 21.13], [-2.91, 4.12, 21.13], [-5.83, 4.12, 21.13], [-2.91, 2.06, 23.19], [-2.91, 6.18, 23.19], [-5.83, 4.12, 25.25], [-2.91, 0.0, 25.25], [-5.83, 0.0, 25.25], [-3.43, 6.1, 27.59], [-2.98, 2.11, 27.28], [-6.12, 0.38, 28.94], [-2.24, 5.3, 29.94], [-5.49, 3.67, 30.73], [-2.15, 7.9, 30.82], [-14.54, 2.89, 7.11], [-17.47, 4.06, 9.19], [-14.52, 0.57, 8.52], [-0.03, 0.08, 8.56], [-14.57, 5.96, 10.67], [-14.56, 1.71, 11.05], [0.0, 0.0, 12.89], [-14.56, 4.12, 12.89], [0.0, 4.12, 12.89], [-14.56, 2.06, 14.95], [-14.56, 6.18, 14.95], [0.0, 4.12, 17.01], [-14.56, 0.0, 17.01], [0.0, 0.0, 17.01], [-14.56, 6.18, 19.07], [-14.56, 2.06, 19.07], [0.0, 0.0, 21.13], [-14.56, 4.12, 21.13], [0.0, 4.12, 21.13], [-14.56, 2.06, 23.19], [-14.56, 6.18, 23.19], [0.0, 4.12, 25.25], [-14.56, 0.0, 25.25], [0.0, 0.0, 25.25], [-12.54, 5.36, 28.94], [-14.58, 2.39, 27.03], [-17.3, 1.23, 28.83], [-13.9, 5.33, 31.32], [-17.17, 5.05, 28.98], [-14.6, 7.93, 30.84], [-3.48, 5.85, 42.94], [-5.66, 3.79, 43.24], [-5.66, 3.78, 40.03], [-3.47, 5.84, 39.94], [-3.47, 5.84, 36.88], [-5.66, 3.79, 36.95], [-5.59, 3.74, 33.82], [-3.46, 5.83, 33.8], [-16.59, 5.85, 42.94], [-1.29, 3.79, 43.24], [-1.29, 3.78, 40.03], [-16.58, 5.84, 39.94], [-16.58, 5.86, 36.86], [-1.28, 3.79, 36.99], [-1.29, 3.8, 34.03], [-16.59, 5.84, 33.71], [-12.22, 5.85, 42.94], [-14.4, 3.79, 43.24], [-14.4, 3.78, 40.03], [-12.21, 5.84, 39.94], [-12.23, 5.85, 36.85], [-14.4, 3.79, 36.97], [-14.44, 3.79, 33.99], [-12.21, 5.87, 33.59], [-7.85, 5.85, 42.94], [-10.03, 3.79, 43.24], [-10.03, 3.78, 40.03], [-7.84, 5.84, 39.94], [-7.85, 5.83, 36.9], [-10.04, 3.8, 36.91], [-9.98, 3.74, 33.82], [-7.78, 5.86, 33.75], [-3.48, 1.73, 42.94], [-5.66, 7.91, 43.24], [-5.66, 7.9, 40.03], [-3.47, 1.73, 39.94], [-3.47, 1.73, 36.89], [-5.67, 7.9, 37.0], [-5.58, 7.94, 34.08], [-3.43, 1.73, 33.81], [-16.59, 1.73, 42.94], [-1.29, 7.91, 43.24], [-1.29, 7.9, 40.03], [-16.58, 1.73, 39.94], [-16.59, 1.72, 36.86], [-1.29, 7.9, 36.95], [-1.29, 7.9, 33.88], [-16.62, 1.77, 33.71], [-12.22, 1.73, 42.94], [-14.4, 7.91, 43.24], [-14.4, 7.9, 40.03], [-12.21, 1.73, 39.94], [-12.2, 1.73, 36.83], [-14.39, 7.91, 36.95], [-14.44, 7.97, 33.92], [-12.24, 1.76, 33.7], [-7.85, 1.73, 42.94], [-10.03, 7.91, 43.24], [-10.03, 7.9, 40.03], [-7.84, 1.73, 39.94], [-7.85, 1.74, 36.87], [-10.04, 7.89, 36.91], [-10.01, 7.97, 33.81], [-7.77, 1.7, 33.82]], "largest_force_eV_per_A": 0.023}, "notes_on_the_results": {"warnings": ["RbGeI₃'s bare levels, and so the dipole, are those of its partly filled plane, and may be far from a real surface's. So may the line-up, where the crystals hardly bond.", "The Fermi level has reached r²SCAN's own conduction band, whose carriers hold it back, so the barriers are less sure. The edges are read just behind the relaxed atoms.", "A negative barrier's size isn't reliable, since the edges were corrected after the charge had settled, and the k-mesh misses the band's extremum. It means that there is little or no barrier, and that the other is about the gap.", "ErSb has few states at its Fermi level, which its faces, strain or doping can therefore move, and it's calculated without spin–orbit coupling.", "The joined cell has rearranged, moving an atom of I in RbGeI₃ by 2.7 Å, and another search could end elsewhere.", "The crystals have begun to react or mix, and the values include that. These atoms have lost at least half of their shortest bonds to their own crystal, and are bonded to the other: 1 I of RbGeI₃ (from Ge to Er) and 1 Ge of RbGeI₃ (from I to Sb).", "In the joined cell, through much of the slab of RbGeI₃, some distances between neighbours have changed by about 0.4 Å beyond any strain, so it may no longer have the structure that is named."]}, "run_times": ["structure search with the learned potential PET-MAD and D3 (154 atoms): 203 s on 16 vCPUs (AMD EPYC).", "r²SCAN+rVV10 potentials and edges of a bulk crystal in our DFT code (5 atoms): 12 s on 16 vCPUs (Intel Xeon).", "HSE06 band edges of a bulk crystal in our DFT code (5 atoms): 18 s on 16 vCPUs (AMD EPYC).", "r²SCAN+rVV10 relaxation of a slab in our DFT code, 3 runs (64 to 154 atoms): 79 to 1,556 s each on 16 vCPUs (Intel Xeon).", "r²SCAN+rVV10 single point of a slab in our DFT code, 2 runs (90 to 154 atoms): 137 to 853 s each on 60 vCPUs (AMD EPYC).", "r²SCAN+rVV10 single point of a slab in our DFT code (64 atoms): 152 s on 16 vCPUs (Intel Xeon)."]}